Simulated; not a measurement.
{"property": "ideal tensile strength", "host": "Ge", "host_structure": "diamond-cubic", "load": "tension along [1 1 1]", "guest": "Se on 1 of 16 Ge sites", "cell": "Ge15Se", "series": ["The ideal strength of diamond-cubic Ge in tension along [1 1 1], with a guest on 1 of 16 Ge sites", "The ideal strength of diamond-cubic Ge in tension along [1 1 1], by its share of Se on Ge sites"], "definition": "The crystal is stretched along [1 1 1], which is z, with its atoms and the other five stresses relaxed. The x axis is along [1 -1 0]. The guests form an ordered, neutral superlattice, whether or not so much would dissolve. Its planes of guests can set the peak, so a random solution's strength may be quite different. The ideal strength is the first peak of the true stress against the engineering strain, along a path that keeps the cell's periodicity and the symmetry that the load leaves. It is an upper bound for a crystal with no defects, and real ones usually fail far below it.", "method": "r²SCAN, PBEsol and RPBE each relaxed the crystal and followed its own path, in VASP 6.6.1 (a patched build), in a cell of 16 atoms with 216 k-points and Gaussian smearing of 0.1 eV. All values are from plane waves to 600 eV and the PAW datasets Ge_d_GW and Se_GW. Stresses were corrected for the basis's Pulay stress. An optimiser of ours relaxed whatever the load's symmetry leaves free, until what was left should change the stress by about 1% or 0.02 GPa, though a point, even the peak, can be some 6% high where the crystal is about to give way. The highest point was then nudged, within that symmetry, and relaxed again more tightly. A fall of under 2% or 0.1 GPa isn't counted as a peak. The peak is the highest calculated point, so its strain can be off by half a step, and its stress can be about 2% low. HSE06 is a single point at r²SCAN's peak, on 8 k-points. Its stress is the slope of its energy along that path, with r²SCAN's change to the finer mesh added, so it only estimates its own peak. The runs had no spin, and at the highest stress a start from parallel moments found no lower state. With no load, the cell was also relaxed from a shake, which found nothing over 0.015 eV lower. It was then relaxed with each unlike bond of the guest pulled open by 1 Å, and with two open, which found nothing over 0.01 eV lower. The pure host's path, on its own usual k-mesh, was tested near its highest stress, and further back if it was unstable there. The test took the phonons by finite displacements (Phonopy), at the 16 wavevectors of a supercell of 32 atoms with 54 k-points, and long waves in every direction from the elastic constants under that stress. It misses instabilities at other wavevectors, and any that has healed by that strain. Wavevectors are in the conventional cell's reciprocal vectors. Gaps are those on the k-mesh. There is no spin–orbit coupling, zero-point motion or temperature.", "known_errors": "Values of this sort haven't been checked against measurements. In a sample of cases, a finer k-mesh with less smearing moved most peaks by under 1%, but several metals' by up to 7%. Where a curve pauses, the mesh can also decide whether that pause counts as the first peak, and so change the value severalfold. Single points in a second code, our DFT code, on the same structures gave most peak stresses within 2%, and all over 1 GPa within 6%. Where PBEsol's peak was estimated in the same way as HSE06's, as a test, it missed that functional's own by 1% at the median, but by over 10% in a few cases. With free carriers the first slope is less certain than the peak. On the finer mesh with less smearing it rose by 6% with B in Si, though it didn't move with Si in AlN.", "doubts": ["Some of these results are doubtful; see the notes after them."], "peak_stress_GPa": {"r2SCAN": 10.2, "PBEsol": 9.89, "RPBE": 7.58, "HSE06": 10.7}, "agreement": "The methods span 3.12 GPa, or 33% of their mean size.", "strain_at_the_peak_percent": {"r2SCAN": 17.5, "PBEsol": 17.5, "RPBE": 18.2}, "how_the_path_ends": {"r2SCAN, PBEsol and RPBE": "The stress passes through a smooth peak."}, "earlier_instability": "Whether a distortion that the path forbids sets in earlier wasn't tested. In r²SCAN, in the pure host, no tested phonon or long wave is clearly unstable at a strain of 15.0%, where the stress is 98% of its highest.", "pure_host_peak_stress_on_the_same_k_points_GPa": {"r2SCAN": 14.6, "PBEsol": 13.6, "RPBE": 10.9}, "change_from_the_pure_host_percent": {"r2SCAN": -29.7, "PBEsol": -27.2, "RPBE": -30.5}, "agreement_on_the_change": "The methods agree on the sign. They span 3.3 percentage points, or 11% of their mean size.", "unstrained_crystal": {"space_group": "F-43m (216)", "conventional_cell_to_which_the_indices_refer_as_a_mean_over_the_supercell": {"r2SCAN": {"a_ang": 5.741}, "PBEsol": {"a_ang": 5.731}, "RPBE": {"a_ang": 5.887}}, "volume_that_the_guest_adds_good_to_about_1_r2SCAN_ang3": 11.7, "structure_r2SCAN": {"cell_ang": [[-4.059, -2.344, 6.629], [4.059, -2.344, 6.629], [0.0, 4.687, 6.629]], "atoms_ang": ["Ge 0.000 0.000 2.615", "Ge 0.000 2.354 3.307", "Ge 0.000 2.222 5.757", "Ge 2.039 -1.177 3.307", "Ge 1.924 -1.111 5.757", "Ge 2.039 1.177 6.636", "Ge 2.021 1.167 9.118", "Ge -2.039 -1.177 3.307", "Ge -1.924 -1.111 5.757", "Ge -2.039 1.177 6.636", "Ge -2.021 1.167 9.118", "Ge 0.000 -2.354 6.636", "Ge 0.000 -2.333 9.118", "Ge 0.000 0.000 9.943", "Ge 0.000 0.000 12.418", "Se 0.000 0.000 0.000"]}}, "path_r2SCAN": {"columns": ["strain_percent", "stress_GPa", "energy_meV_per_atom", "volume_change_percent", "strain_along_x_percent", "strain_along_y_percent", "the_Ge–Se_bond_that_stretches_most_ang", "gap_eV"], "rows": ["0.0 | -0.07 | 0.0 | 0.0 | 0.0 | 0.0 | 2.615 | 0.0", "1.0 | 0.84 | 0.6 | 0.5 | -0.3 | -0.3 | 2.635 | 0.0", "2.5 | 2.02 | 3.7 | 1.2 | -0.6 | -0.6 | 2.674 | 0.0", "5.0 | 4.18 | 15.1 | 2.6 | -1.1 | -1.1 | 2.752 | 0.0", "7.5 | 6.05 | 33.6 | 4.1 | -1.6 | -1.6 | 2.85 | 0.0", "10.0 | 7.58 | 58.1 | 5.8 | -1.9 | -1.9 | 2.966 | 0.0", "12.5 | 8.9 | 87.5 | 7.7 | -2.1 | -2.1 | 3.103 | 0.0", "15.0 | 9.77 | 120.6 | 9.7 | -2.3 | -2.3 | 3.243 | 0.0", "16.2 | 10.1 | 138.2 | 10.7 | -2.4 | -2.4 | 3.322 | 0.0", "17.5 | 10.2 | 156.1 | 11.7 | -2.5 | -2.5 | 3.408 | 0.0", "20.0 | 10.1 | 191.8 | 13.8 | -2.6 | -2.6 | 3.606 | 0.0", "22.5 | 8.78 | 225.0 | 16.1 | -2.7 | -2.7 | 3.867 | 0.0"]}, "path_PBEsol_strain_percent_and_stress_GPa": "0.0 0.0; 1.0 0.72; 2.5 1.96; 5.0 4.06; 7.5 6.01; 10.0 7.52; 12.5 8.85; 15.0 9.8; 17.5 9.89; 20.0 9.87; 22.5 9.18", "path_RPBE_strain_percent_and_stress_GPa": "0.0 0.02; 1.0 0.59; 2.5 1.71; 5.0 3.41; 7.5 4.84; 10.0 6.05; 12.5 6.96; 15.0 7.52; 17.5 7.54; 18.2 7.58; 18.8 7.57; 19.4 7.36; 20.0 7.15", "at_the_highest_stress_r2SCAN": {"space_group": "R3m (160)", "stresses_xx_yy_zz_yz_xz_xy_GPa_tension_positive": [0.0, 0.0, 10.2, 0.0, 0.0, 0.0], "bonds_in_the_cell_with_their_lengths_unstrained_and_here_ang": ["1 Ge–Se: 2.61 to 3.41", "3 Ge–Ge: 2.48 to 2.94", "1 Ge–Ge: 2.47 to 2.81", "3 Ge–Ge: 2.45 to 2.71", "6 Ge–Ge: 2.45 to 2.53", "3 Ge–Ge: 2.47 to 2.48", "6 Ge–Ge: 2.48 to 2.49", "3 Ge–Ge: 2.48 to 2.48", "3 Ge–Ge: 2.45 to 2.42", "3 Ge–Se: 2.61 to 2.55"], "structure": {"cell_ang": [[-3.957, -2.285, 7.789], [3.957, -2.285, 7.789], [0.0, 4.569, 7.789]], "atoms_ang": ["Ge 0.000 0.000 3.275", "Ge 0.000 2.318 3.954", "Ge 0.000 2.219 6.660", "Ge 2.007 -1.159 3.954", "Ge 1.922 -1.110 6.660", "Ge 2.000 1.155 7.790", "Ge 1.963 1.134 10.732", "Ge -2.007 -1.159 3.954", "Ge -1.922 -1.110 6.660", "Ge -2.000 1.155 7.790", "Ge -1.963 1.134 10.732", "Ge 0.000 -2.309 7.790", "Ge 0.000 -2.267 10.732", "Ge 0.000 0.000 11.734", "Ge 0.000 0.000 14.549", "Se 0.000 0.000 -0.133"]}}, "gaps_there_on_HSE06's_mesh_eV": {"HSE06": 0.0, "r2SCAN": 0.0}, "notes_on_the_results": {"doubts": ["HSE06's estimate is rough, since on its coarser k-mesh the same estimate of r²SCAN's own stress is 6% off."]}, "run_times": ["r²SCAN relaxation of the crystal, in VASP, 2 runs (2 atoms): 35 to 154 s each on 16 vCPUs (AMD EPYC).", "r²SCAN relaxations of the crystal with its guest, in VASP, 2 runs (16 atoms): 3,321 to 3,616 s each on 32 vCPUs (AMD EPYC).", "r²SCAN relaxation of the crystal, in VASP, 2 runs (16 atoms): 2,744 to 4,364 s each on 32 vCPUs (AMD EPYC).", "r²SCAN relaxations along the path, in VASP, 10 runs (16 atoms): 571 to 3,083 s each on 32 vCPUs (AMD EPYC, Intel Xeon).", "r²SCAN relaxations along the path, in VASP, 3 runs (2 atoms): 599 to 1,359 s each on 16 vCPUs (AMD EPYC).", "r²SCAN phonons and stiffness of the unstrained crystal, in VASP (32 atoms): 3,230 s on 32 vCPUs (AMD EPYC).", "r²SCAN phonons and stiffness of the strained crystal, in VASP (32 atoms): 3,542 s on 32 vCPUs (AMD EPYC).", "r²SCAN single point at the peak, and a trial of moments, in VASP (16 atoms): 1,388 s on 32 vCPUs (AMD EPYC).", "HSE06 single point at the peak, in VASP (16 atoms): 1,238 s on 32 vCPUs (AMD EPYC).", "r²SCAN single point at the peak, in VASP (16 atoms): 151 s on 32 vCPUs (AMD EPYC).", "PBEsol relaxation of the crystal, in VASP (16 atoms): 824 s on 32 vCPUs (AMD EPYC).", "PBEsol relaxations along the path, in VASP, 5 runs (16 atoms): 484 to 2,775 s each on 32 vCPUs (AMD EPYC, Intel Xeon).", "PBEsol relaxation of the crystal, in VASP (2 atoms): 47 s on 16 vCPUs (AMD EPYC).", "PBEsol relaxations along the path, in VASP (2 atoms): 246 s on 16 vCPUs (AMD EPYC).", "RPBE relaxation of the crystal, in VASP (16 atoms): 404 s on 32 vCPUs (Intel Xeon).", "RPBE relaxations along the path, in VASP, 7 runs (16 atoms): 1,095 to 3,360 s each on 32 vCPUs (AMD EPYC, Intel Xeon).", "RPBE relaxation of the crystal, in VASP (2 atoms): 286 s on 16 vCPUs (AMD EPYC).", "RPBE relaxations along the path, in VASP (2 atoms): 267 s on 16 vCPUs (Intel Xeon)."]}